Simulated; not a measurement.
{"material": "Fd-3m Si(100) on P4/n SrBr₂(001)", "family": "junctions of semiconductors and insulators", "design": {"substrate": "SrBr2", "film": "Si", "fit": 1}, "method": "One abrupt interface between two stoichiometric slabs in vacuum, at 0 K, with the film strained to the substrate. Indices are on the axes of each space group's standard setting. Each crystal was relaxed beforehand in r²SCAN+rVV10 in VASP. The learned potential PET-MAD ranked its faces and endings, and with D3 chose the arrangement, and but for magnetic metals and some other magnets set the film's thinning and inner displacements and each slab's far face, which DFT holds as they are. r²SCAN+rVV10 in our DFT code (PAW, 480 eV, dipole correction) relaxed up to 6 Å on each side of the interface, and the same atoms of each slab alone, for up to three pairs of endings. The values are those of the pair with the highest work of separation less the cost of its two cuts, which is the potential's less what the bare slabs gain in DFT. Band edges are those of the unstrained bulk crystals in HSE06, plus any spin–orbit shift from r²SCAN in VASP, lined up by the atoms' potentials in each slab's middle, and followed to the interface along any field there.", "check_against_measurements": {"summary": "The valence offsets were compared with published measurements on 103 pairs, whatever face was measured, and the conduction offsets on 40, many of them derived from measured gaps. They were 0.91 and 0.93 eV off (root mean square). Half of the valence offsets were within 0.38 eV, but 19 missed by over 1 eV, and the worst by 3.9 eV. Sorted afterwards, those with a face that is said to be made neutral by a partly filled plane, or with a warning of a field, did no better than predicting no change, and those with a gap of over 6 eV were about 1.2 eV off. The work and the dipole are unchecked. About a fifth of the library was added after this comparison: most of its magnets, ordered alloys and semimetals, every crystal of over 24 atoms, and those with Pr, Nd or a noble gas.", "properties": {"valence offset": {"bar": "missed, with a mean error in a change of 0.92 eV, against a bar of 0.35 and 1.76 for predicting no change", "least_change_taken_as_resolved": "0.95 eV"}, "conduction offset": {"bar": "missed, with a mean error in a change of 0.70 eV, against a bar of 0.35 and 1.42 for predicting no change", "least_change_taken_as_resolved": "0.95 eV"}}}, "known_limit": "Our DFT code often warns that a k-mesh, which is shifted off Γ, lacks the crystal's symmetry. For 107 bulk crystals with that warning, the HSE06 gaps were within 0.1 eV of VASP's. Its effect on the slabs is untested.", "warnings": ["Only those faces of SrBr₂ that have small cells were tried, so it may have one of lower energy.", "Nothing tests how far the two crystals would react in time, or whether this interface could be grown. Other faces, endings or oxygen contents can give very different values."], "caution": "Some of these results are doubtful; see the notes after them.", "substrate": {"formula": "SrBr2", "space_group": "P4/n", "lattice_lengths_A": [11.598, 11.598, 7.085], "face": "(001)", "cells_in_the_ending": 1, "outer_planes_before_relaxing": "Br, Br₄ at 0.9 Å, Sr₄ at 1.8 Å, SrBr₄ at 2.7 Å (the cut goes through a plane of Br₂, and leaves it partly filled, with Br)", "on_the_relaxed_bare_face": "each element's outermost atom lies at a depth of 0.0 Å for Br and 1.8 Å for Sr", "hse06_gap_eV": 5.51, "r2scan_rvv10_gap_without_spin_orbit_coupling_eV": 5.03, "spin_orbit_coupling_included": true, "bare_ionisation_energy_eV": 7.25, "bare_electron_affinity_eV": 1.74}, "film": {"formula": "Si", "space_group": "Fd-3m", "lattice_lengths_A": [5.431, 5.431, 5.431], "face": "(100)", "cells_in_the_ending": 1, "outer_planes_before_relaxing": "Si, Si at 1.4 Å, Si at 2.7 Å", "note": "The lattice lengths are the unstrained crystal's, and the bare levels the strained film's.", "hse06_gap_eV": 1.12, "r2scan_rvv10_gap_without_spin_orbit_coupling_eV": 0.72, "spin_orbit_coupling_included": false, "bare_ionisation_energy_eV": 5.22, "bare_electron_affinity_eV": 4.1}, "fit": "9 cells of Si(100) on 1 of SrBr₂(001), with [01-1] along [100], in 134.5 Å² and 261 atoms; the film is strained by +0.7% and +0.7% in the plane and −0.5% along its normal", "values": {"valence_offset_eV": 2.89, "conduction_offset_eV": -1.5, "work_of_separation_J_per_m2": 0.69, "shortest_distance_across_A": 2.48, "interface_dipole_eV": 0.86, "alignment": "straddling (type I), with the lower conduction edge in Si and the higher valence edge in Si"}, "standard_errors": {}, "definitions": {"valence_offset_eV": "The film's valence edge less the substrate's.", "conduction_offset_eV": "The film's conduction edge less the substrate's.", "work_of_separation_J_per_m2": "The energy to part the interface into two relaxed slabs, with the film still strained.", "shortest_distance_across_A": "The shortest distance between an atom of the substrate and one of the film.", "interface_dipole_eV": "How far joining raises the film's levels against the substrate's, from where a common vacuum level puts them."}, "search": ["the learned potential PET-MAD, with D3's dispersion, relaxed 32 placings, and has a work of separation of 0.66 J/m² for this one", "SrBr₂ ends, before relaxing and in one cell of its face, in Br, Br₄ at 0.9 Å, Sr₄ at 1.8 Å, SrBr₄ at 2.7 Å (the cut goes through a plane of Br₂, and leaves it partly filled, with Br)", "Si ends, before relaxing and in one cell of its face, in Si, Si at 1.4 Å, Si at 2.7 Å", "the far face of Si, away from the interface, is capped with hydrogen, which the count of atoms includes"], "other_endings": [], "bonding": "shortest distance across 2.48 Å (Si–Br, the film's atom first); contacts within 1.17 times their covalent radii and 0.7 Å of both atoms' shortest: Si–Br 3.7 per nm² at 2.48–2.58 Å, Si–Sr 3.7 per nm² at 3.13–3.30 Å", "structure": {"cell_A": [[11.598, 0.0, 0.0], [0.0, 11.598, 0.0], [0.0, 0.0, 60.48]], "symbols": "Br Br Br Br Br Sr Sr Sr Sr Sr Br Br Br Br Br Br Br Br Br Br Sr Sr Sr Sr Sr Br Br Br Br Br Br Br Br Br Br Sr Sr Sr Sr Sr Br Br Br Br Br Br Br Br Br Br Sr Sr Sr Sr Sr Br Br Br Br Br Br Br Br Br Br Sr Sr Sr Sr Sr Br Br Br Br Br Br Br Br Br Br Sr Sr Sr Sr Sr Br Br Br Br Br Si Si Si Si Si Si Si Si Si Si Si Si Si Si Si Si Si H H Si Si Si Si Si Si Si Si Si Si Si Si Si Si Si Si Si H H Si Si Si Si Si Si Si Si Si Si Si Si Si Si Si Si Si H H Si Si Si Si Si Si Si Si Si Si Si Si Si Si Si Si Si H H Si Si Si Si Si Si Si Si Si Si Si Si Si Si Si Si Si H H Si Si Si Si Si Si Si Si Si Si Si Si Si Si Si Si Si H H Si Si Si Si Si Si Si Si Si Si Si Si Si Si Si Si Si H H Si Si Si Si Si Si Si Si Si Si Si Si Si Si Si Si Si H H Si Si Si Si Si Si Si Si Si Si Si Si Si Si Si Si Si H H", "substrate_atoms": 90, "positions_from_the_learned_potential_A": [[5.8, 5.8, 7.61], [9.19, 6.78, 8.83], [10.69, 3.17, 8.86], [2.41, 4.82, 8.83], [0.92, 8.43, 8.87], [9.74, 9.61, 9.8], [7.63, 4.19, 9.45], [1.85, 1.99, 9.79], [3.97, 7.41, 9.45], [11.6, 5.8, 10.4], [8.17, 1.0, 10.47], [4.79, 2.44, 10.53], [3.43, 10.6, 10.47], [6.81, 9.16, 10.53], [5.8, 5.8, 11.3], [0.0, 11.6, 11.16], [9.15, 4.77, 12.13], [0.99, 3.41, 12.29], [2.44, 6.83, 12.13], [10.6, 8.19, 12.29], [5.8, 0.0, 12.26], [7.64, 7.52, 13.08], [9.84, 1.86, 13.03], [3.95, 4.09, 13.08], [1.76, 9.74, 13.03], [8.25, 10.51, 13.92], [6.89, 2.45, 13.92], [3.35, 1.09, 13.92], [4.71, 9.15, 13.92], [5.8, 5.8, 14.82], [0.0, 0.0, 14.82], [9.15, 6.89, 15.72], [10.51, 3.35, 15.72], [2.45, 4.71, 15.72], [1.09, 8.25, 15.72], [9.72, 9.88, 16.6], [7.52, 3.92, 16.6], [1.88, 1.72, 16.6], [4.08, 7.68, 16.6], [0.0, 5.8, 17.36], [8.21, 1.02, 17.61], [4.78, 2.41, 17.61], [3.39, 10.58, 17.61], [6.82, 9.18, 17.61], [5.8, 5.8, 18.36], [0.0, 0.0, 18.36], [9.18, 4.78, 19.12], [1.02, 3.39, 19.12], [2.41, 6.82, 19.12], [10.58, 8.21, 19.12], [5.8, 0.0, 19.37], [7.68, 7.52, 20.13], [9.88, 1.88, 20.13], [3.92, 4.08, 20.13], [1.72, 9.72, 20.13], [8.25, 10.51, 21.0], [6.89, 2.45, 21.0], [3.35, 1.09, 21.0], [4.71, 9.15, 21.0], [5.8, 5.8, 21.91], [0.0, 0.0, 21.91], [9.15, 6.89, 22.81], [10.51, 3.35, 22.81], [2.45, 4.71, 22.81], [1.09, 8.25, 22.81], [9.7, 9.87, 23.63], [7.49, 3.92, 23.66], [1.92, 1.71, 23.63], [4.1, 7.68, 23.68], [0.0, 5.81, 24.34], [8.24, 1.0, 24.68], [4.75, 2.47, 24.82], [3.33, 10.55, 24.74], [6.84, 9.1, 24.77], [5.79, 5.79, 25.67], [0.03, 11.57, 25.44], [9.26, 4.77, 26.11], [1.11, 3.38, 26.12], [2.31, 6.87, 26.13], [10.51, 8.24, 26.18], [5.79, 11.57, 26.26], [7.83, 7.28, 27.36], [10.1, 2.01, 27.06], [3.73, 4.34, 27.37], [1.52, 9.63, 27.27], [8.03, 10.54, 28.17], [7.12, 2.37, 27.93], [3.48, 0.84, 28.21], [4.54, 9.11, 27.92], [11.45, 0.02, 29.05], [7.42, 5.79, 51.5], [7.74, 7.72, 50.22], [5.8, 7.72, 48.87], [5.77, 5.78, 47.52], [7.7, 5.78, 46.17], [7.7, 7.71, 44.82], [5.77, 7.71, 43.47], [5.77, 5.78, 42.12], [7.7, 5.78, 40.77], [7.7, 7.71, 39.42], [5.77, 7.71, 38.07], [5.77, 5.78, 36.72], [7.7, 5.78, 35.37], [7.73, 7.71, 34.1], [5.86, 7.67, 32.75], [5.79, 5.78, 31.34], [7.68, 5.31, 29.96], [7.99, 5.79, 52.87], [5.95, 5.79, 51.73], [11.28, 5.79, 51.5], [0.0, 7.72, 50.22], [9.67, 7.72, 48.87], [9.63, 5.78, 47.52], [11.57, 5.78, 46.17], [11.57, 7.71, 44.82], [9.63, 7.71, 43.47], [9.63, 5.78, 42.12], [11.57, 5.78, 40.77], [11.57, 7.71, 39.42], [9.63, 7.71, 38.07], [9.63, 5.78, 36.72], [11.57, 5.78, 35.37], [11.57, 7.71, 34.03], [9.6, 7.67, 32.73], [9.62, 5.8, 31.27], [11.58, 6.28, 29.94], [0.26, 5.79, 52.87], [9.82, 5.79, 51.73], [3.55, 5.79, 51.5], [3.87, 7.72, 50.22], [1.94, 7.72, 48.87], [1.9, 5.78, 47.52], [3.84, 5.78, 46.17], [3.84, 7.71, 44.82], [1.9, 7.71, 43.47], [1.9, 5.78, 42.12], [3.84, 5.78, 40.77], [3.84, 7.71, 39.42], [1.9, 7.71, 38.07], [1.9, 5.78, 36.72], [3.84, 5.78, 35.37], [3.89, 7.71, 34.05], [1.95, 7.71, 32.74], [1.92, 5.88, 31.28], [3.88, 6.25, 29.98], [4.13, 5.79, 52.87], [2.08, 5.79, 51.73], [7.42, 1.92, 51.5], [7.74, 3.86, 50.22], [5.8, 3.85, 48.87], [5.77, 1.92, 47.52], [7.7, 1.91, 46.17], [7.7, 3.85, 44.82], [5.77, 3.85, 43.47], [5.77, 1.91, 42.12], [7.7, 1.91, 40.77], [7.7, 3.85, 39.42], [5.77, 3.85, 38.07], [5.77, 1.91, 36.72], [7.7, 1.91, 35.37], [7.69, 3.86, 34.01], [5.69, 3.88, 32.74], [5.67, 2.01, 31.3], [7.63, 2.88, 30.29], [7.99, 1.93, 52.87], [5.95, 1.93, 51.73], [11.28, 1.92, 51.5], [0.0, 3.86, 50.22], [9.67, 3.85, 48.87], [9.63, 1.92, 47.52], [11.57, 1.91, 46.17], [11.57, 3.85, 44.82], [9.63, 3.85, 43.47], [9.63, 1.91, 42.12], [11.57, 1.91, 40.77], [11.57, 3.85, 39.42], [9.63, 3.85, 38.07], [9.63, 1.91, 36.72], [11.57, 1.91, 35.37], [11.58, 3.85, 34.04], [9.66, 3.9, 32.68], [9.65, 2.01, 31.26], [11.56, 2.36, 29.87], [0.26, 1.93, 52.87], [9.82, 1.93, 51.73], [3.55, 1.92, 51.5], [3.87, 3.86, 50.22], [1.94, 3.85, 48.87], [1.9, 1.92, 47.52], [3.84, 1.91, 46.17], [3.84, 3.85, 44.82], [1.9, 3.85, 43.47], [1.9, 1.91, 42.12], [3.84, 1.91, 40.77], [3.84, 3.85, 39.42], [1.9, 3.85, 38.07], [1.9, 1.91, 36.72], [3.84, 1.91, 35.37], [3.78, 3.86, 34.05], [1.88, 3.92, 32.65], [1.86, 2.0, 31.29], [3.76, 2.56, 29.99], [4.13, 1.93, 52.87], [2.08, 1.93, 51.73], [7.42, 9.66, 51.5], [7.74, 11.59, 50.22], [5.8, 11.58, 48.87], [5.77, 9.65, 47.52], [7.7, 9.65, 46.17], [7.7, 11.58, 44.82], [5.77, 11.58, 43.47], [5.77, 9.65, 42.12], [7.7, 9.65, 40.77], [7.7, 11.58, 39.42], [5.77, 11.58, 38.07], [5.77, 9.65, 36.72], [7.7, 9.65, 35.37], [7.71, 11.58, 33.97], [5.77, 11.59, 32.58], [5.89, 9.56, 31.34], [7.78, 8.93, 30.04], [7.99, 9.66, 52.87], [5.95, 9.66, 51.73], [11.28, 9.66, 51.5], [0.0, 11.59, 50.22], [9.67, 11.58, 48.87], [9.63, 9.65, 47.52], [11.57, 9.65, 46.17], [11.57, 11.58, 44.82], [9.63, 11.58, 43.47], [9.63, 9.65, 42.12], [11.57, 9.65, 40.77], [11.57, 11.58, 39.42], [9.63, 11.58, 38.07], [9.63, 9.65, 36.72], [11.57, 9.65, 35.37], [11.57, 11.57, 33.95], [9.64, 11.59, 32.56], [9.65, 9.55, 31.33], [0.0, 8.59, 30.4], [0.26, 9.66, 52.87], [9.82, 9.66, 51.73], [3.55, 9.66, 51.5], [3.87, 11.59, 50.22], [1.94, 11.58, 48.87], [1.9, 9.65, 47.52], [3.84, 9.65, 46.17], [3.84, 11.58, 44.82], [1.9, 11.58, 43.47], [1.9, 9.65, 42.12], [3.84, 9.65, 40.77], [3.84, 11.58, 39.42], [1.9, 11.58, 38.07], [1.9, 9.65, 36.72], [3.84, 9.65, 35.37], [3.83, 11.57, 33.96], [1.91, 11.57, 32.54], [1.98, 9.54, 31.23], [3.98, 8.65, 30.27], [4.13, 9.66, 52.87], [2.08, 9.66, 51.73]], "relaxed_positions_A": [[5.8, 5.8, 7.61], [9.19, 6.78, 8.83], [10.69, 3.17, 8.86], [2.41, 4.82, 8.83], [0.92, 8.43, 8.87], [9.74, 9.61, 9.8], [7.63, 4.19, 9.45], [1.85, 1.99, 9.79], [3.97, 7.41, 9.45], [11.6, 5.8, 10.4], [8.17, 1.0, 10.47], [4.79, 2.44, 10.53], [3.43, 10.6, 10.47], [6.81, 9.16, 10.53], [5.8, 5.8, 11.3], [0.0, 11.6, 11.16], [9.15, 4.77, 12.13], [0.99, 3.41, 12.29], [2.44, 6.83, 12.13], [10.6, 8.19, 12.29], [5.8, 0.0, 12.26], [7.64, 7.52, 13.08], [9.84, 1.86, 13.03], [3.95, 4.09, 13.08], [1.76, 9.74, 13.03], [8.25, 10.51, 13.92], [6.89, 2.45, 13.92], [3.35, 1.09, 13.92], [4.71, 9.15, 13.92], [5.8, 5.8, 14.82], [0.0, 0.0, 14.82], [9.15, 6.89, 15.72], [10.51, 3.35, 15.72], [2.45, 4.71, 15.72], [1.09, 8.25, 15.72], [9.72, 9.88, 16.6], [7.52, 3.92, 16.6], [1.88, 1.72, 16.6], [4.08, 7.68, 16.6], [0.0, 5.8, 17.36], [8.21, 1.02, 17.61], [4.78, 2.41, 17.61], [3.39, 10.58, 17.61], [6.82, 9.18, 17.61], [5.8, 5.8, 18.36], [0.0, 0.0, 18.36], [9.18, 4.78, 19.12], [1.02, 3.39, 19.12], [2.41, 6.82, 19.12], [10.58, 8.21, 19.12], [5.8, 0.0, 19.37], [7.68, 7.52, 20.13], [9.88, 1.88, 20.13], [3.92, 4.08, 20.13], [1.72, 9.72, 20.13], [8.25, 10.51, 21.0], [6.89, 2.45, 21.0], [3.35, 1.09, 21.0], [4.71, 9.15, 21.0], [5.8, 5.8, 21.91], [0.0, 0.0, 21.91], [9.15, 6.89, 22.81], [10.51, 3.35, 22.81], [2.45, 4.71, 22.81], [1.09, 8.25, 22.81], [9.69, 9.88, 23.67], [7.48, 3.93, 23.71], [1.91, 1.7, 23.67], [4.09, 7.67, 23.73], [0.0, 5.81, 24.37], [8.23, 1.01, 24.65], [4.77, 2.47, 24.74], [3.33, 10.57, 24.69], [6.81, 9.1, 24.72], [5.77, 5.79, 25.65], [-0.01, 11.59, 25.43], [9.25, 4.79, 26.13], [1.08, 3.39, 26.12], [2.3, 6.85, 26.17], [10.49, 8.22, 26.14], [5.79, 11.57, 26.28], [7.77, 7.36, 27.35], [10.03, 2.0, 27.11], [3.78, 4.22, 27.37], [1.52, 9.68, 27.28], [8.07, 10.57, 28.11], [7.02, 2.43, 27.89], [3.46, 0.93, 28.09], [4.56, 9.1, 27.89], [11.49, 0.16, 29.01], [7.44, 5.76, 51.53], [7.76, 7.69, 50.24], [5.82, 7.68, 48.9], [5.79, 5.75, 47.55], [7.72, 5.75, 46.2], [7.72, 7.68, 44.85], [5.79, 7.68, 43.5], [5.79, 5.75, 42.15], [7.72, 5.75, 40.8], [7.72, 7.68, 39.45], [5.79, 7.68, 38.1], [5.79, 5.75, 36.75], [7.72, 5.75, 35.4], [7.75, 7.68, 34.12], [5.88, 7.64, 32.75], [5.79, 5.75, 31.36], [7.66, 5.3, 29.93], [8.01, 5.76, 52.89], [5.97, 5.76, 51.76], [11.3, 5.76, 51.53], [0.03, 7.69, 50.24], [9.69, 7.68, 48.9], [9.66, 5.75, 47.55], [11.59, 5.75, 46.2], [11.59, 7.68, 44.85], [9.66, 7.68, 43.5], [9.66, 5.75, 42.15], [11.59, 5.75, 40.8], [11.59, 7.68, 39.45], [9.66, 7.68, 38.1], [9.66, 5.75, 36.75], [11.59, 5.75, 35.4], [11.59, 7.68, 34.06], [9.63, 7.68, 32.74], [9.51, 5.73, 31.36], [11.59, 6.55, 30.63], [0.28, 5.76, 52.89], [9.84, 5.76, 51.76], [3.57, 5.76, 51.53], [3.89, 7.69, 50.24], [1.96, 7.68, 48.9], [1.92, 5.75, 47.55], [3.86, 5.75, 46.2], [3.86, 7.68, 44.85], [1.92, 7.68, 43.5], [1.92, 5.75, 42.15], [3.86, 5.75, 40.8], [3.86, 7.68, 39.45], [1.92, 7.68, 38.1], [1.92, 5.75, 36.75], [3.86, 5.75, 35.4], [3.92, 7.67, 34.08], [1.98, 7.68, 32.78], [2.07, 5.78, 31.36], [3.92, 6.22, 29.94], [4.15, 5.76, 52.89], [2.1, 5.76, 51.76], [7.44, 1.89, 51.53], [7.76, 3.82, 50.24], [5.82, 3.82, 48.9], [5.79, 1.88, 47.55], [7.72, 1.88, 46.2], [7.72, 3.81, 44.85], [5.79, 3.81, 43.5], [5.79, 1.88, 42.15], [7.72, 1.88, 40.8], [7.72, 3.81, 39.45], [5.79, 3.81, 38.1], [5.79, 1.88, 36.75], [7.72, 1.88, 35.4], [7.69, 3.82, 34.04], [5.7, 3.85, 32.74], [5.7, 1.95, 31.31], [7.63, 2.88, 30.3], [8.01, 1.89, 52.89], [5.97, 1.89, 51.76], [11.3, 1.89, 51.53], [0.03, 3.82, 50.24], [9.69, 3.82, 48.9], [9.66, 1.88, 47.55], [11.59, 1.88, 46.2], [11.59, 3.81, 44.85], [9.66, 3.81, 43.5], [9.66, 1.88, 42.15], [11.59, 1.88, 40.8], [11.59, 3.81, 39.45], [9.66, 3.81, 38.1], [9.66, 1.88, 36.75], [11.59, 1.88, 35.4], [11.59, 3.82, 34.06], [9.66, 3.83, 32.73], [9.67, 1.98, 31.25], [11.59, 2.47, 29.93], [0.28, 1.89, 52.89], [9.84, 1.89, 51.76], [3.57, 1.89, 51.53], [3.89, 3.82, 50.24], [1.96, 3.82, 48.9], [1.92, 1.88, 47.55], [3.86, 1.88, 46.2], [3.86, 3.81, 44.85], [1.92, 3.81, 43.5], [1.92, 1.88, 42.15], [3.86, 1.88, 40.8], [3.86, 3.81, 39.45], [1.92, 3.81, 38.1], [1.92, 1.88, 36.75], [3.86, 1.88, 35.4], [3.81, 3.82, 34.09], [1.92, 3.84, 32.7], [1.88, 1.95, 31.3], [3.78, 2.57, 30.06], [4.15, 1.89, 52.89], [2.1, 1.89, 51.76], [7.44, 9.62, 51.53], [7.76, 11.55, 50.24], [5.82, 11.55, 48.9], [5.79, 9.62, 47.55], [7.72, 9.61, 46.2], [7.72, 11.55, 44.85], [5.79, 11.55, 43.5], [5.79, 9.61, 42.15], [7.72, 9.61, 40.8], [7.72, 11.55, 39.45], [5.79, 11.55, 38.1], [5.79, 9.61, 36.75], [7.72, 9.61, 35.4], [7.73, 11.54, 33.98], [5.79, 11.55, 32.61], [5.88, 9.55, 31.33], [7.77, 8.94, 30.06], [8.01, 9.62, 52.89], [5.97, 9.63, 51.76], [11.3, 9.62, 51.53], [0.03, 11.55, 50.24], [9.69, 11.55, 48.9], [9.66, 9.62, 47.55], [11.59, 9.61, 46.2], [11.59, 11.55, 44.85], [9.66, 11.55, 43.5], [9.66, 9.61, 42.15], [11.59, 9.61, 40.8], [11.59, 11.55, 39.45], [9.66, 11.55, 38.1], [9.66, 9.61, 36.75], [11.59, 9.61, 35.4], [11.58, 11.54, 33.97], [9.65, 11.55, 32.55], [9.69, 9.52, 31.28], [-0.02, 8.78, 30.02], [0.28, 9.62, 52.89], [9.84, 9.63, 51.76], [3.57, 9.62, 51.53], [3.89, 11.55, 50.24], [1.96, 11.55, 48.9], [1.92, 9.62, 47.55], [3.86, 9.61, 46.2], [3.86, 11.55, 44.85], [1.92, 11.55, 43.5], [1.92, 9.61, 42.15], [3.86, 9.61, 40.8], [3.86, 11.55, 39.45], [1.92, 11.55, 38.1], [1.92, 9.61, 36.75], [3.86, 9.61, 35.4], [3.84, 11.54, 33.98], [1.91, 11.52, 32.55], [1.92, 9.48, 31.24], [3.96, 8.63, 30.29], [4.15, 9.62, 52.89], [2.1, 9.63, 51.76]], "largest_force_eV_per_A": 0.059}, "notes_on_the_results": {"warnings": ["SrBr₂'s bare levels, and so the dipole, are those of its partly filled plane, and may be far from a real surface's. So may the line-up, where the crystals hardly bond.", "Alone, the slab of Si has rearranged, moving an atom of Si by 1.2 Å. Its bare levels are that slab's, and the work is measured against it."]}, "run_times": ["structure search with the learned potential PET-MAD and D3 (261 atoms): 625 s on 16 vCPUs (AMD EPYC).", "r²SCAN+rVV10 potentials and edges of a bulk crystal in our DFT code, 2 runs (2 to 30 atoms): 5 to 19 s each on 16 vCPUs (Intel Xeon).", "HSE06 band edges of a bulk crystal in our DFT code (30 atoms): 23 s on 60 vCPUs (AMD EPYC).", "HSE06 band edges of a bulk crystal in our DFT code (2 atoms): 6 s on 16 vCPUs (Intel Xeon).", "r²SCAN+rVV10 relaxation of a slab in our DFT code, 3 runs (90 to 261 atoms): 35 to 1,618 s each on 16 vCPUs (AMD EPYC, Intel Xeon).", "r²SCAN+rVV10 single point of a slab in our DFT code, 3 runs (90 to 261 atoms): 46 to 401 s each on 16 vCPUs (Intel Xeon)."]}